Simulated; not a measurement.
{"formula": "Fr2LiGdI6", "space_group": "Fm-3m", "property": "Bader charges", "method": {"name": "r²SCAN+rVV10, with Bader's analysis of the density", "program": "our DFT code", "known_error": "In our tests on over 100 crystals, our DFT code's and VASP's mean charges of an element differed by 0.01 e in the median, and by about 0.3 e at most, in perchlorates, where our DFT code's match a calculation with all the electrons."}, "notes": ["A Bader charge is not an oxidation state: in a salt it's usually smaller, and in an alloy it also counts how the atoms share the space.", "Our own script averages the atoms' charges, and gives any maximum of the density on a bond between two like atoms of a non-metal or metalloid to those atoms.", "The values leave out spin–orbit coupling.", "The remaining notes are on the crystal's structure and ground state.", "Nearly all the compounds of Fr from which the hull is built are copies of like elements' compounds, so a missing competing phase is likelier than usual.", "The gap of a halide in r²SCAN+rVV10 is typically 25 to 35% too narrow, by our tests.", "With spin–orbit coupling a gap in r²SCAN+rVV10 is usually too narrow, so it needn't be nearer the real one than the gap without.", "r²SCAN+rVV10 can choose the wrong magnetic order, or give one to a crystal that really has none."], "caution": "The crystal's structure or ground state is in some doubt; see the notes after the results.", "structure": {"cell": {"a": 11.939}, "sites": [["Fr", "8c", 0.25, 0.25, 0.25], ["Li", "4a", 0, 0, 0], ["Gd", "4b", 0.5, 0.5, 0.5], ["I", "24e", 0.2467, 0, 0]], "relaxed_in": "r²SCAN+rVV10", "starting_structure": "a guess, made by putting other elements into another crystal's structure, with its cell estimated from like compounds, by learned potentials and a fit to DFT's volumes"}, "values": {"mean_charges_e": {"Fr": 0.85, "Li": 0.91, "Gd": 1.87, "I": -0.75}, "mean_basin_volumes_Å3": {"Fr": 46.4, "Li": 4.1, "Gd": 17.9, "I": 51.7}}, "ground_state": {"method": "r²SCAN+rVV10", "program": "our DFT code", "energy_above_hull_meV_per_atom": 0, "magnetic_order": "ferromagnetic", "kind_of_order_is_decided_in_this_method": false}, "notes_on_the_results": {"notes": ["The remaining notes are on the crystal's structure and ground state.", "The magnetic order is undecided, since the lowest states are too close to rank with confidence. The spins lie 8.4 Å or more apart and hardly couple, so they would be paramagnetic at all but the lowest temperatures."]}, "run_times": {"this_property": ["Our DFT code, r²SCAN+rVV10 single point with Bader charges (10 atoms, 128 k-points, spin-polarised): 3.4 min on 4 vCPUs (Intel Xeon)."]}}